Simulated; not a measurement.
{"reaction": "Ta(CH3)3Cl2 + Si2H6 → TaH(CH3)3Cl + SiH3SiH2Cl", "what": "Exchange of ligands in the gas: Cl on Ta changes places with H on the Si of Si2H6.", "about": "One reaction of two uncharged molecules in the gas. The first is a precursor for atomic layer or chemical vapour deposition, a fragment of one or the product of its earlier exchanges, and the other a co-reactant, etchant, by-product or radical that it may meet. Such reactions run where doses overlap, and are only analogues of those on a surface. The reaction was listed by rule, so the same pair may react faster in another way, and its molecules may never have been made. Each is taken as a monomer, though some, such as BH3 and many of Al's, dimerise. Formulas show which atoms are joined, and no multiple bonds.", "method": {"program": "PySCF 2.15.1, in Gaussian basis sets with density fitting. Elements beyond Kr have scalar-relativistic core potentials, and lighter ones no relativity.", "search": "The learned potential OrbMol-v2 searched each molecule's shapes, conformers and spins. It sought the path from random guesses with the bonds half made, and by drawing the free molecules together, and followed each saddle down on both sides. Isomers of one complex are taken to interconvert freely.", "structures": "The lowest few forms of each molecule and the lowest path's saddles were relaxed in ωB97X-D3(BJ), in def2-TZVP with def2-SVP on C and H. So were that path's intermediates, and the reactants' complex and the deepest one where the potential binds them by over 34 kJ/mol, in one whole spin. That functional also gave the harmonic vibrations (by finite differences), the dipoles, the Mayer bond orders and the Hirshfeld charges, whose free atoms are spherical, spin-restricted Hartree–Fock ones.", "energies": "Single points on those structures in def2-TZVPD, with no counterpoise correction. ωB97M-V is the main method, and each molecule has the spin that is lowest in it. Open shells are unrestricted, and so is a singlet saddle, pair's complex or molecule with a partly filled d shell, where ωB97X-D3(BJ) finds that lower. Those states were tested for stability only in that functional, from which the others start. The d⁰ molecules of Cr, Ru and Os were tested too, unless a doubt says otherwise, but are taken as open shells only where all four functionals prefer that by 8 kJ/mol or more, since exact exchange favours it. Other singlet molecules are restricted and untested. r²SCAN has no exact exchange, and usually puts barriers too low. Spin–orbit coupling is left out, but for the levels of free O, OH and halogen atoms, which are from separate first-order PBE0 runs in our DFT code.", "CCSD(T)": "On restricted Hartree–Fock orbitals with a frozen core, in def2-TZVPP, plus MP2's change on going to def2-QZVPP. It isn't extrapolated to a complete basis. Transition metals' outer s and p shells, and the d shells of Ga to Br and In to I, are correlated in these valence bases with no counterpoise correction, which overbinds their saddles and complexes (by up to 26 kJ/mol, or 39%, in a few tests in MP2).", "thermal_terms": "Ideal gases at 1 bar, of rigid rotors with unscaled harmonic vibrations, each in one conformer. The entropy of modes under about 100 cm⁻¹ is damped by Grimme's formula. All the methods share these terms.", "rates": "Transition-state theory from the free reactants over each saddle, with Eckart's tunnelling. That is in series with their meeting, as hard spheres 5 Å across, and with the products' parting, by detailed balance with such a meeting (or for a single product, with its falling apart at kT/h). They're forward rates, in the limit of high pressure, with any complex in a steady state. An error of 10 kJ/mol changes one eightfold at 300 °C. The shared entropies' error can be tenfold too, and isn't in the spread."}, "known_errors": ["Against measurements on small molecules, ωB97M-V missed three of our five marks. Its reaction enthalpies are off by 7 kJ/mol on average (8%) in 27 cases with no transition metal, which passed, and by 20 (24%) in 14 with one, which missed. Its 16 rates of abstraction are off threefold on average, which passed. Its 12 other rates are off twentyfold, and their changes between like cases by 106%, which missed. The worst are its only two of transition metals: Ti(NMe2)4 with NH3 is ten million times too slow, for no known reason, and Fe(CO)4 with H2, which changes spin, 20,000 times too fast. Its 20 activation energies are off by 7 kJ/mol (42%), which missed. In that order CCSD(T), which lacks that Ti case, is off by 6%, 16%, elevenfold, eightfold and 21%. Four more cases have no calculated rate. Nearly all the rates are of silanes and germanes, and none is of Mo, W, Ru, Rh or Ir, nor of an exchange between centres, a silylation, an addition to an oxo or a transfer of O.", "In 47 random cases with a rate, most of them small, a separate search from other random starts gave one over ten times higher in 1 (2%), by 300,000 times, and over ten times lower in 2.", "DFT refines only the potential's lowest saddle for a stage, unless that fails. "], "molecules": {"Ta(CH3)3Cl2": {"spin": "singlet", "reacting_bonds": ["Ta–Cl 2.33 Å, order 1.11"], "charges_e": ["Ta +0.68"], "dipole_D": 0.05, "symmetry_number": 6}, "Si2H6": {"spin": "singlet", "reacting_bonds": ["Si–H 1.49 Å, order 0.95"], "charges_e": ["Si +0.20"], "dipole_D": 0.0, "symmetry_number": 6}, "TaH(CH3)3Cl": {"spin": "singlet", "reacting_bonds": ["Ta–H 1.75 Å, order 0.96"], "charges_e": ["Ta +0.65"], "dipole_D": 1.07, "symmetry_number": 1}, "SiH3SiH2Cl": {"spin": "singlet", "reacting_bonds": ["Si–Cl 2.06 Å, order 1.11"], "charges_e": ["Si +0.25"], "dipole_D": 1.44, "symmetry_number": 1}}, "reaction_enthalpy_at_298_K_kJ_mol": {"ωB97M-V": 93.2, "PW6B95-D3(BJ)": 99.1, "PBE0-D3(BJ)": 95.7, "r²SCAN-D4": 102.0, "CCSD(T)": 100.7, "range": "8.8 kJ/mol, 9% of their mean size", "signs": "agree"}, "of_which_zero_point_kJ_mol": 1.1, "reaction_entropy_at_298_K_J_mol_K": 22.6, "ωB97M-V_reaction_free_energy_at_1_bar_kJ_mol": {"100 °C": 84.1, "200 °C": 80.8, "300 °C": 77.3, "400 °C": 73.7}, "paths": [{"whole_spin": "singlet", "tries": 128, "path": "The lowest found. A lower one may exist.", "stages": [{"saddle_between": "the reactants' complex and the products' complex, by descents on the potential, whose saddle is like this one", "imaginary_mode_cm-1": "138i", "enthalpy_over_the_free_reactants_at_298_K_kJ_mol": {"ωB97M-V": 106.4, "PW6B95-D3(BJ)": 97.7, "PBE0-D3(BJ)": 96.5, "r²SCAN-D4": 104.9, "range": "9.9 kJ/mol, 10% of their mean size", "signs": "agree"}, "of_which_zero_point_kJ_mol": 9.2, "entropy_at_298_K_J_mol_K": -172.7, "parting": ["Ta–Cl 2.56 Å, order 0.56", "Si–H 1.63 Å, order 0.45"], "forming": ["Ta–H 1.86 Å, order 0.43", "Si–Cl 2.34 Å, order 0.62"], "other_bonds_between_the_two": ["Ta–Si 3.24 Å, order 0.18"], "charge_on_the_first_reactants_atoms_e": 0.06, "structure_Å": "Ta 0.00 0.00 0.00; C 0.35 1.85 -1.04; H 1.40 2.16 -0.92; H 0.13 1.75 -2.11; H -0.30 2.65 -0.64; C 0.56 -1.66 -1.24; H -0.21 -1.83 -2.02; H 1.50 -1.36 -1.74; H 0.73 -2.61 -0.72; C -0.92 0.23 1.95; H -0.68 -0.59 2.64; H -2.01 0.36 1.92; H -0.48 1.16 2.36; Cl 2.05 -0.05 1.03; Cl -2.24 0.51 -1.13; Si -2.82 -1.57 -0.23; H -2.45 -2.56 -1.27; H -4.22 -1.16 -0.55; H -1.26 -1.36 0.19; Si -3.10 -2.56 1.88; H -4.12 -3.64 1.76; H -3.60 -1.57 2.88; H -1.83 -3.14 2.37"}], "lowest_complexes_found": [{"what": "the reactants' complex", "enthalpy_over_the_free_reactants_at_298_K_kJ_mol": {"ωB97M-V": -9.4, "PW6B95-D3(BJ)": -13.4, "PBE0-D3(BJ)": -9.3, "r²SCAN-D4": -5.3, "range": "8.1 kJ/mol, 87% of their mean size", "signs": "agree"}, "entropy_at_298_K_J_mol_K": -130.5, "parting": ["Ta–Cl 2.33 Å, order 1.11", "Si–H 1.49 Å, order 0.91"], "forming": ["Ta–H 3.15 Å, order 0.05", "Si–Cl 3.65 Å, order 0.00"], "charge_on_the_first_reactants_atoms_e": 0.03}]}], "rates": {"°C": [100, 200, 300, 400], "log10_rate_constant_cm3_per_molecule_and_s": {"ωB97M-V": [-30.3, -27.0, -24.7, -23.2], "PW6B95-D3(BJ)": [-29.2, -26.0, -24.0, -22.5], "PBE0-D3(BJ)": [-28.9, -25.9, -23.8, -22.4], "r²SCAN-D4": [-30.1, -26.8, -24.6, -23.0], "range": [1.4, 1.1, 0.9, 0.8]}, "ωB97M-V_log10_chance_per_collision": [-20.8, -17.5, -15.3, -13.8], "ωB97M-V_limited_at_300_°C_by": "a saddle", "ωB97M-V_tunnelling_factor_at_the_highest_saddle": [1.0, 1.0, 1.0, 1.0]}, "run_times": ["search over shapes, conformers and spins, with the learned potential OrbMol-v2, 4 runs (8 to 15 atoms): 12 to 43 s each on 4 vCPUs (AMD EPYC, Intel Xeon).", "ωB97X-D3(BJ) relaxations and vibrations, and single points in four functionals, in PySCF, 2 runs (15 atoms): 333 to 556 s each on 8 vCPUs (AMD EPYC).", "ωB97X-D3(BJ) relaxations and vibrations, and single points in four functionals, in PySCF, 2 runs (8 atoms): 60 to 114 s each on 4 vCPUs (AMD EPYC, Intel Xeon).", "search for a reaction's path, with the learned potential OrbMol-v2, 2 runs (23 atoms): 844 to 853 s each on 16 vCPUs (AMD EPYC).", "ωB97X-D3(BJ) saddle search and vibrations, and single points in four functionals, in PySCF (23 atoms): 1,910 s on 16 vCPUs (Intel Xeon).", "ωB97X-D3(BJ) relaxation of a complex, its vibrations, and single points in four functionals, in PySCF (23 atoms): 2,047 s on 16 vCPUs (AMD EPYC).", "CCSD(T) in a triple-zeta basis, and MP2 in that and a quadruple-zeta one, in PySCF, 2 runs (15 atoms): 1,866 to 2,307 s each on 16 vCPUs (AMD EPYC, Intel Xeon).", "CCSD(T) in a triple-zeta basis, and MP2 in that and a quadruple-zeta one, in PySCF, 2 runs (8 atoms): 59 to 179 s each on 4 vCPUs (AMD EPYC)."]}